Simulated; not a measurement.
{"material": "Fm-3m TaC(100) on P2₁2₁2₁ Tl₂S₅(001)", "family": "metals on semiconductors and insulators", "design": {"substrate": "Tl2S5", "film": "TaC", "fit": 1}, "method": "Our DFT code. r²SCAN+rVV10 with PAW at 480 eV and a dipole correction, on two stoichiometric slabs that meet at one interface, in vacuum. A metal's slab is about 12 Å thick, and another's about 18 to 22 Å, or less in the densest crystals. The learned potential PET-MAD, with D3, thins the strained film, relaxes each slab's far face, and searches the placings of a few stored endings. It moves a magnetic metal, and some other magnets, only as a whole, and those thin as a usual metal does. For up to three pairs of endings, DFT then relaxes up to 6 Å on each side of the interface, with the rest of the film rigid, and the same atoms of each slab alone. The values are those of the pair with the highest work of separation less the cost of its two cuts, which is the potential's less what the bare slabs gain in DFT. Band edges are the unstrained bulk crystals' in HSE06, plus spin–orbit shifts from r²SCAN in VASP where an element is as heavy as Cu (in a magnet, only with Se, Br, Te or I). They are lined up by the atoms' potentials in each slab's middle, and followed to the interface along any field there. Where a metal's carriers enter r²SCAN's own bands, they are read just behind the relaxed atoms. The crystals were relaxed once beforehand in VASP's r²SCAN+rVV10, and PET-MAD ranked their faces.", "check_against_measurements": {"summary": "The barriers were compared with published measurements on 249 pairs, whatever face was measured and with a pair's two barriers related by its measured gap, and were 0.45 eV off for electrons and 0.53 for holes (root mean square), with the largest misses on wide gaps. Their differences between two substrates under one metal beat predicting none, though for electrons only narrowly without the gaps of over 5 eV, but those between two metals on one substrate didn't: they were 0.44 eV off against 0.38, though 70% of those measured at 0.2 eV or more had the right sign. The works were compared with those of 62 pairs, mostly from liquid drops on ceramics or glass and then raised by 28% (the median by which the solid metals' calculated surface energies exceed their liquids' measured surface tensions), and were 0.76 J/m² too high on average, most of all on nitrides, SiC and diamond, and their differences were worse than predicting none (1.04 against 0.54 J/m²). The dipole is unchecked. Where two metals' barriers were calculated to differ by 0.65 eV or more, the measured difference was typically a third of that, so a ranking of metals is the calculation's, and may not hold in real contacts. The 25 electron barriers that were calculated at 0.6 eV or less, with 1.5 eV or more for holes, were 0.5 eV too low on average. About a fifth of the library was added after this comparison: most of its magnets, ordered alloys and semimetals, every crystal of over 24 atoms, and those with Pr, Nd or a noble gas. Eleven electron barriers with those metals, seven of them Cr's, were then 0.77 eV off, or 0.43 without Cr on BN, which was 2.2 eV too low. Three more were stopped unfinished.", "properties": {"electron barrier": {"bar": "missed, with an error in a change of substrate of 0.63 eV, against a bar of 0.40 and 1.31 for predicting no change", "least_change_taken_as_resolved": "0.65 eV"}, "hole barrier": {"bar": "missed, with an error in a change of substrate of 0.80 eV, against a bar of 0.40 and 1.71 for predicting no change", "least_change_taken_as_resolved": "0.8 eV"}}, "failed": {"a barrier's change between two metals on one substrate": "an error of 0.44 eV, against a bar of 0.40 and 0.38 for predicting no change", "work of separation": "an error in a change of 1.04 J/m², against a bar of 0.45 and 0.54 for predicting no change"}}, "known_limit": "Against measurements of liquid metals on crystals with a gap, this method's works of separation did worse than predicting no change. They are those of ideal, clean faces, and can be many times the measured ones, above all on diamond, SiC and nitrides.", "no_result": "The band edges of bulk Tl₂S₅ couldn't be calculated, so no DFT was run on the interface. The electrons did not reach self-consistency.", "run_times": ["r²SCAN+rVV10 potentials and edges of a bulk crystal in our DFT code (28 atoms): 10 s on 16 vCPUs (AMD EPYC).", "HSE06 band edges of a bulk crystal in our DFT code (28 atoms): 12 s on 60 vCPUs (AMD EPYC).", "a step, with no result: 1,318 s on 16 vCPUs (AMD EPYC).", "structure search with the learned potential PET-MAD and D3 (192 atoms): 313 s on 16 vCPUs (AMD EPYC)."]}